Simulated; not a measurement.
{"film": "amorphous In–Ga–Zn oxide (In:Ga:Zn = 1:1:2)", "defect": "one added O", "series": "Added O atoms in amorphous In–Ga–Zn oxide (In:Ga:Zn = 1:1:2), from site to site", "method": "Plane-wave PAW DFT in our DFT code, at the one k-point (¼, ¼, ¼) and at the film's own fixed lattice. r²SCAN found the structures, with the middle of a smooth cutoff at 330 eV in the searches and then at 540 eV. HSE06, DD-PBE0 and HISS are single points at those structures, at 510 eV. DD-PBE0 has 1/ε∞ = 0.28 of exact exchange, by the film's calculated ε∞, and HISS is a double range-separated hybrid. An even number of electrons was relaxed without spin, and then tested for a lower magnetic state in r²SCAN, but in the hybrids only at a peroxide's saddles with a narrow gap. \"HSE06, relaxed\" is no single point, but has each structure converged again in HSE06. At each charge DFT relaxed starting structures about the site. Where a first round of those gave a form of the wanted sort, with an even number of electrons, a learned potential proposed more. The lowest form of that sort was taken, which needn't be the lowest in the cell. Where hops were searched, it then settled, step by step, into any lower minimum that it reaches with its charge kept, either over less than 0.2 eV or, if that minimum is no hop away, by a way no higher than its lowest hop. The film wasn't annealed about it. At −2 the added O is an oxide ion like the rest, and is taken to be the one that is left over when all O are matched to the perfect film's sites by the least movement. At 0 two O are bonded, as a peroxide. The first starts lay within about 3.5 Å of the chosen O, and were followed wherever they relaxed to. The charge −1, which has one hole within 4.2 Å of the added O, was searched from their forms. A single hole counts as trapped if two atoms have at least 0.45 of its spin in r²SCAN, by Hirshfeld's moments. r²SCAN tends to spread a hole, and to distort the film too little about it. It may find none where a hybrid would, and the hybrids' single points may bind one too weakly. That, or a missed form, would make the correlation energy U too low. So a hole was also relaxed in HSE06 directly, with the metals pushed back from one O near the defect, and the spin set there. It began from r²SCAN's lowest minimum, or from the form with no hole, and r²SCAN's starts may include its result. In \"HSE06, relaxed\", levels and comparisons between sites take the lower of the two forms, unless that hole went over 4.2 Å away. Where it's over 0.1 eV the lower, those comparisons leave out the other methods' values that involve this charge, as a film's means always do. They leave out those values in every method where HSE06's hole didn't stay at the defect, and r²SCAN's lies over 0.2 eV above one that spread or went elsewhere. A hop moves the defect by over 1.5 Å, or changes which anions are bonded to each other. It keeps its charge all the way, and in r²SCAN has a barrier back of at least 0.15 eV. Ways on which the charge leaves for a band weren't aimed at, and don't count. An oxide ion often moves by pushing on the next, so any O within 3 Å of it may make that move. But where the spare's own place moves no more than 1.5 Å, it's called a rearrangement, and isn't ranked among the ion's hops. A peroxide's paths were searched without spin, so a lower one on which its two holes part would be missed. A hop's barrier is r²SCAN's highest saddle over the start, with no zero-point energy or correction for images. Where it has several, those within 0.1 eV of that one were tested too, and some lower ones, as where its prefactor is large. So was every saddle at which a peroxide's bond is over 1.6 Å long, or shared with a third O, as the hybrids raise those. Its rate adds the waiting time over any of them that lengthens the wait by a quarter or more in some method. An untested one may still be the slowest. A rate is along that one way, and counts no time in any minimum but the start. A hop's end may fall further. A single hop may be undone, so these aren't the activation energies of diffusion. Climbing-image nudged elastic bands (NEBs) ran towards the likeliest neighbouring minima. A saddle was sought at each hump, and any that converged was relaxed down both sides, until saddles, or NEBs with no hump, joined the two ends, or a few rounds had run. The lowest hops found are given, with each sort of end in turn. Rates are from harmonic transition-state theory with quantum modes and no thermal expansion, times Skodje and Truhlar's tunnelling factor for a parabolic barrier. A prefactor is one saddle's rate divided by exp(−barrier/kT), so it includes the zero-point energy, which the barrier leaves out. Every method's rate has r²SCAN's prefactor, in which any other mode within 15 cm⁻¹ of zero counts as 15. The modes are the whole cell's, at the lower cutoff. Structures and charges are r²SCAN's. A way that was still unjoined after a few rounds of NEBs was dropped, unless those put it under every joined hop, in which case more were run. In, Ga and Zn count as bonded to O, F or N within 2.65, 2.35 and 2.5 Å, and to Cl within 0.35 more. Two anions are bonded within 2.1 Å, or 2.3 with Cl. A metal's count of O leaves out an added O₂. Its bond to O is broken or made if it passes that length by 0.15 Å on both sides.", "film's_making": "The film is modelled by 8 cubic, periodic and stoichiometric cells of 162 atoms, with no surface and no hydrogen of their own. A learned potential cooled each from a melt, at 30 K/ps from 1,900 to 700 K, at no pressure. Most compositions were cooled more slowly, but those like this one then tend to crystallise. r²SCAN relaxed the cells to zero pressure, though a cube keeps a shear stress of about 1 GPa, and aged them: it put a vacancy (neutral, and +2) or a proton at each O, or a hydride beside each metal atom, relaxed, undid that and relaxed again, and kept any form that was over 0.04 eV lower with no O–O or metal–metal bond. A wider search can still find lower ones. A sputtered or ALD film isn't made so, and its structure may differ.", "known_errors": "At 14 sites of seven such defects in two compositions, r²SCAN's search was repeated with about twice the starts and paths. Two, of F and Cl in an O's place, found lower starts and hadn't ended. Of the others' 14 lowest barriers, eight stayed within 0.05 eV, and six fell, by 3 to 23%, so a lower hop is often missed. Converged again in cells four times as large, in r²SCAN at the lower cutoff, 13 barriers moved by 0.06 eV (root mean square; 4% of their mean), and one of them by about 20%. Another, which moves 26 atoms, didn't converge there. At the same structures, 94 r²SCAN barriers, none of them O₂'s, differed in VASP by 0.05 eV (root mean square; 4% of their mean), and the oxide ion's by 9%. Against the RPA at the same structures, 131 barriers of F, Cl, N₂ and the oxide ion differed by 8% in r²SCAN, 4% in HSE06, 5% in DD-PBE0 and 14% in HISS (root mean squares, over their mean of 1.3 eV). But 31 of a peroxide were on average 5% under the RPA's in r²SCAN, and 28% over it in HSE06, 33% in DD-PBE0 and 55% in HISS. These defects' prefactors weren't tested, and nor was the harmonic approximation.", "lab_check": "We know of no measured barrier or rate that is surely this defect's, so these values are unchecked.", "cell": {"atoms": "In18 Ga18 Zn36 O90", "side_Å": 12.73, "film's_density_g/cm³": 5.67}, "site": "cell 8, site 79, an O that was chosen at random, apart from its cell's others", "charges": [{"charge": "−2", "start": {"it_is": "an oxide ion", "its_anions": [{"atom": "O", "its_metals_(and_how_many_O_each_has)": "Ga at 1.91 Å (5 O), Ga at 1.94 Å (5 O), Zn at 2.01 Å (4 O), Zn at 2.01 Å (4 O)", "Bader_charge_e": -1.31}]}, "other_charges'_lowest_forms,_with_electrons_at_the_conduction_edge": {"0": {"away_Å": 3.2, "over_this_start,_with_that_move_but_no_barrier_eV": {"r²SCAN": 2.32, "HSE06": 2.74, "DD-PBE0": 3.58, "HISS": 3.61, "HSE06, relaxed": 2.79}}, "−1": {"away_Å": 0.0, "over_this_start,_with_that_move_but_no_barrier_eV": {"r²SCAN": 0.84, "HSE06": 1.58, "DD-PBE0": 2.08, "HISS": 2.27, "HSE06, relaxed": 1.59}}}, "search": "22 relaxations at neighbouring places, 16 NEBs and 19 saddles, some of which may be the same", "hops": [{"hop": "the spare oxide ion moves on", "the_spare's_place_moves,_whichever_O_takes_it,_by_Å": 4.67, "saddles_on_the_way": 3, "film's_change": {"furthest_move": "O by 1.56 Å", "move_over_0.5_Å": "6 O, 1 Ga and 2 Zn", "bonds_broken": "1 In–O, 1 Ga–O and 5 Zn–O", "bonds_made": "1 In–O, 1 Ga–O and 4 Zn–O"}, "saddle": {"its_unstable_mode_moves_most": "O", "moving_O's_metals": "Zn at 1.78 Å (4 O), Ga at 1.81 Å (5 O), Zn at 2.02 Å (4 O)", "atoms_within_3.5_Å_of_the_moving_O_xyz": "O 0.00 0.00 0.00; Zn 1.47 0.61 -0.79; Ga -1.35 0.12 1.20; Zn -1.01 -0.62 -1.64; O -1.96 -1.42 -0.12; O -0.16 1.06 2.60; O -0.02 0.68 -2.79; O 2.49 -1.38 -0.56; O -2.25 1.67 0.77; O 2.57 1.14 0.92; Ga 1.67 0.67 2.42; Ga 1.53 -2.89 -0.07; O -2.03 -0.78 2.61; O 0.46 -3.10 1.38", "imaginary_wavenumber_cm⁻¹": 69}, "end": {"it_is": "an oxide ion", "its_anions": [{"atom": "O", "its_metals_(and_how_many_O_each_has)": "Zn at 1.84 Å (4 O), Ga at 1.86 Å (5 O), Zn at 2.07 Å (4 O)", "Bader_charge_e": -1.29}]}, "end_over_the_start_eV": {"r²SCAN": 1.09, "HSE06": 1.16, "DD-PBE0": 1.17, "HISS": 1.25, "HSE06, relaxed": 1.15}, "barrier_eV": {"r²SCAN": 1.37, "HSE06": 1.4, "DD-PBE0": 1.4, "HISS": 1.41, "HSE06, relaxed": 1.41}, "barrier's_range_across_methods": {"eV": 0.03, "percent_of_their_mean": 3}, "zero-point_change_eV": 0.0, "rates": {"100 °C": {"prefactor_THz": 22.0, "log10_of_the_rate_per_second": {"r²SCAN": -5.2, "HSE06": -5.5, "DD-PBE0": -5.6, "HISS": -5.7, "HSE06, relaxed": -5.7}, "range_in_decades": 0.5}, "250 °C": {"prefactor_THz": 25.0, "log10_of_the_rate_per_second": {"r²SCAN": 0.2, "HSE06": -0.1, "DD-PBE0": -0.1, "HISS": -0.2, "HSE06, relaxed": -0.2}, "range_in_decades": 0.3}, "400 °C": {"prefactor_THz": 27.0, "log10_of_the_rate_per_second": {"r²SCAN": 3.1, "HSE06": 3.0, "DD-PBE0": 2.9, "HISS": 2.9, "HSE06, relaxed": 2.9}, "range_in_decades": 0.3}}}, {"hop": "the spare oxide ion moves on", "the_spare's_place_moves,_whichever_O_takes_it,_by_Å": 4.65, "saddles_on_the_way": 1, "film's_change": {"furthest_move": "O by 2.06 Å", "move_over_0.5_Å": "4 O and 2 Zn", "bonds_broken": "1 Ga–O and 6 Zn–O", "bonds_made": "1 In–O, 1 Ga–O and 6 Zn–O"}, "saddle": {"its_unstable_mode_moves_most": "O", "moving_O's_metals": "Ga at 1.81 Å (4 O), Zn at 1.93 Å (4 O), In at 2.39 Å (6 O)", "atoms_within_3.5_Å_of_the_moving_O_xyz": "O 0.00 0.00 0.00; Ga -1.26 -0.72 -1.09; Zn 1.59 0.97 0.51; In -1.31 1.98 0.25; Zn 1.70 -1.78 -0.60; O -2.59 0.28 -0.29; O 2.55 0.10 -0.96; O -0.30 -0.61 -2.66; O -1.21 0.03 2.51; O 0.74 2.70 0.70; O 1.95 -0.10 2.25; Zn 1.53 0.21 -2.68; Ga 0.34 -0.83 2.97; O 0.44 -3.08 0.14; Zn -2.72 -0.71 1.49; O -1.99 -2.42 -0.95", "imaginary_wavenumber_cm⁻¹": 140}, "end": {"it_is": "an oxide ion", "its_anions": [{"atom": "O", "its_metals_(and_how_many_O_each_has)": "Ga at 1.92 Å (5 O), Zn at 1.97 Å (4 O), Zn at 1.98 Å (4 O), In at 2.07 Å (6 O)", "Bader_charge_e": -1.31}]}, "end_over_the_start_eV": {"r²SCAN": 1.07, "HSE06": 1.06, "DD-PBE0": 1.05, "HISS": 0.99, "HSE06, relaxed": 1.07}, "barrier_eV": {"r²SCAN": 1.49, "HSE06": 1.57, "DD-PBE0": 1.58, "HISS": 1.62, "HSE06, relaxed": 1.57}, "barrier's_range_across_methods": {"eV": 0.12, "percent_of_their_mean": 8}, "zero-point_change_eV": -0.03, "rates": {"100 °C": {"prefactor_THz": 180.0, "log10_of_the_rate_per_second": {"r²SCAN": -5.9, "HSE06": -6.9, "DD-PBE0": -7.1, "HISS": -7.6, "HSE06, relaxed": -7.0}, "range_in_decades": 1.7}, "250 °C": {"prefactor_THz": 180.0, "log10_of_the_rate_per_second": {"r²SCAN": -0.1, "HSE06": -0.8, "DD-PBE0": -0.9, "HISS": -1.3, "HSE06, relaxed": -0.9}, "range_in_decades": 1.2}, "400 °C": {"prefactor_THz": 190.0, "log10_of_the_rate_per_second": {"r²SCAN": 3.1, "HSE06": 2.5, "DD-PBE0": 2.5, "HISS": 2.1, "HSE06, relaxed": 2.5}, "range_in_decades": 0.9}}}], "barriers_of_the_other_hops_that_were_found,_in_r²SCAN_at_the_lower_cutoff_eV": [1.59, 1.64, 2.03, 2.5, 2.52], "notes": ["In r²SCAN, another charge's lowest form lies under the top of every hop that was found, so it may sooner change its charge. Doing so in place may take more."]}, {"charge": "0", "start": {"it_is": "a peroxide ion", "bonds": ["O–O at 1.480 Å"], "its_anions": [{"atom": "O", "its_metals_(and_how_many_O_each_has)": "Ga at 1.93 Å (5 O), Zn at 2.04 Å (4 O)", "Bader_charge_e": -0.67}, {"atom": "O", "its_metals_(and_how_many_O_each_has)": "Ga at 1.89 Å (4 O), Zn at 1.97 Å (4 O)", "Bader_charge_e": -0.73}]}, "other_charges'_lowest_forms,_with_electrons_at_the_conduction_edge": {"−1": {"away_Å": 3.2, "over_this_start,_with_that_move_but_no_barrier_eV": {"r²SCAN": -1.48, "HSE06": -1.16, "DD-PBE0": -1.5, "HISS": -1.34, "HSE06, relaxed": -1.19}}, "−2": {"away_Å": 3.2, "over_this_start,_with_that_move_but_no_barrier_eV": {"r²SCAN": -2.32, "HSE06": -2.74, "DD-PBE0": -3.58, "HISS": -3.61, "HSE06, relaxed": -2.79}}}, "search": "36 relaxations at neighbouring places, 35 NEBs and 48 saddles, some of which may be the same", "hops": [{"hop": "the O–O bond passes to another pair of O", "saddles_on_the_way": 1, "film's_change": {"furthest_move": "O by 1.30 Å", "move_over_0.5_Å": "1 O and 1 Zn", "bonds_broken": "1 Zn–O", "bonds_made": "1 Ga–O and 1 Zn–O"}, "saddle": {"its_unstable_mode_moves_most": "O", "bonds": ["O–O at 1.846 Å", "O–O at 2.024 Å"], "its_anions": [{"atom": "O", "its_metals_(and_how_many_O_each_has)": "Ga at 1.87 Å (4 O), Zn at 2.07 Å (4 O), Zn at 2.21 Å (5 O)", "Bader_charge_e": -0.98}, {"atom": "O", "its_metals_(and_how_many_O_each_has)": "Ga at 1.85 Å (5 O), Zn at 1.95 Å (4 O), Ga at 2.21 Å (5 O)", "Bader_charge_e": -1.08}, {"atom": "O", "its_metals_(and_how_many_O_each_has)": "Zn at 1.90 Å (4 O), Ga at 1.92 Å (5 O)", "Bader_charge_e": -0.69}], "moving_O's_metals": "Zn at 1.90 Å (4 O), Ga at 1.92 Å (5 O)", "atoms_within_3.5_Å_of_the_moving_O_xyz": "O 0.00 0.00 0.00; O 0.22 -0.41 -1.78; Zn -1.61 -0.54 -0.84; Ga 0.70 1.65 0.69; O -0.67 0.39 1.87; Ga 1.09 1.17 -2.29; O 1.66 2.11 -0.84; O 1.91 1.00 1.93; Ga 0.70 -0.25 2.93; O 0.07 -3.09 -0.22; O -3.04 0.76 -0.81; Zn 0.85 -2.52 -1.91; O -0.24 3.08 1.27; Ga 1.45 -2.93 0.97; O -2.51 -2.17 -0.84; O 2.55 -2.35 -0.35", "imaginary_wavenumber_cm⁻¹": 303}, "end": {"it_is": "a peroxide ion", "bonds": ["O–O at 1.474 Å"], "its_anions": [{"atom": "O", "its_metals_(and_how_many_O_each_has)": "Ga at 1.89 Å (4 O), Zn at 2.23 Å (5 O)", "Bader_charge_e": -0.72}, {"atom": "O", "its_metals_(and_how_many_O_each_has)": "Zn at 1.93 Å (4 O), Ga at 1.98 Å (5 O)", "Bader_charge_e": -0.71}]}, "end_over_the_start_eV": {"r²SCAN": 0.42, "HSE06": 0.37, "DD-PBE0": 0.37, "HISS": 0.36, "HSE06, relaxed": 0.38}, "barrier_eV": {"r²SCAN": 1.23, "HSE06": 1.62, "DD-PBE0": 1.69, "HISS": 1.98, "HSE06, relaxed": 1.63}, "barrier's_range_across_methods": {"eV": 0.75, "percent_of_their_mean": 46}, "zero-point_change_eV": -0.04, "rates": {"100 °C": {"prefactor_THz": 12.0, "log10_of_the_rate_per_second": {"r²SCAN": -3.5, "HSE06": -8.7, "DD-PBE0": -9.8, "HISS": -13.6, "HSE06, relaxed": -8.9}, "range_in_decades": 10.1}, "250 °C": {"prefactor_THz": 10.0, "log10_of_the_rate_per_second": {"r²SCAN": 1.1, "HSE06": -2.6, "DD-PBE0": -3.3, "HISS": -6.1, "HSE06, relaxed": -2.7}, "range_in_decades": 7.2}, "400 °C": {"prefactor_THz": 9.4, "log10_of_the_rate_per_second": {"r²SCAN": 3.8, "HSE06": 0.9, "DD-PBE0": 0.3, "HISS": -1.9, "HSE06, relaxed": 0.8}, "range_in_decades": 5.6}}}], "barriers_of_the_other_hops_that_were_found,_in_r²SCAN_at_the_lower_cutoff_eV": [1.32, 1.4, 1.49, 1.64], "notes": ["While its hops were searched, it settled 0.09 eV under the first search's lowest form, in r²SCAN, and they start from there.", "In r²SCAN, HSE06, DD-PBE0, HISS and relaxed HSE06, another charge's lowest form lies under the top of every hop that was found, so it may sooner change its charge in a film that has free electrons. Doing so in place may take more."]}], "note_on_the_runs": "A run of rough relaxations has up to four, with the time of all and the steps of the longest.", "run_times": ["rough r²SCAN relaxations of a search, in our DFT code, 20 runs (163 atoms): 311 to 1,627 s each on 4 vCPUs (AMD EPYC, Intel Xeon).", "rough r²SCAN bands, with their saddles and descents, in our DFT code, 51 runs (163 atoms): 389 to 6,852 s each on 4 vCPUs (AMD EPYC, Intel Xeon).", "r²SCAN saddle search and single point, in our DFT code, 3 runs (163 atoms): 234 to 432 s each on 8 vCPUs (AMD EPYC, Intel Xeon).", "single points in HSE06, DD-PBE0, HISS, with the search for lower states, in our DFT code, 6 runs (163 atoms): 38 to 43 s each on one H100.", "HSE06 saddle search and single point, in our DFT code, 3 runs (163 atoms): 27 to 37 s each on one H100.", "r²SCAN relaxation and single point, in our DFT code, 3 runs (163 atoms): 154 to 187 s each on 8 vCPUs (AMD EPYC).", "HSE06 relaxation and single point, in our DFT code, 3 runs (163 atoms): 21 to 23 s each on one H100.", "the whole cell's rough r²SCAN force constants, by finite differences, in our DFT code, 2 runs (163 atoms): 176 to 220 s each on one H100.", "the whole cell's rough r²SCAN force constants, by finite differences, in our DFT code, 3 runs (163 atoms): 10,668 to 12,035 s each on 4 vCPUs (AMD EPYC)."]}